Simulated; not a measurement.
{"film": "amorphous In–Ga–Zn oxide (In:Ga:Zn = 4:1:1)", "defect": "one F in place of an O", "series": "F atoms in place of O in amorphous In–Ga–Zn oxide (In:Ga:Zn = 4:1:1), from site to site", "method": "Plane-wave PAW DFT in our DFT code, at the one k-point (¼, ¼, ¼) and at the film's own fixed lattice. r²SCAN found the structures, with the middle of a smooth cutoff at 330 eV in the searches and then at 540 eV. HSE06, DD-PBE0 and HISS are single points at those structures, at 510 eV. DD-PBE0 has 1/ε∞ = 0.257 of exact exchange, by the film's calculated ε∞, and HISS is a double range-separated hybrid. An even number of electrons was relaxed without spin, and then tested for a lower magnetic state in r²SCAN, but not in the hybrids. \"HSE06, relaxed\" is no single point, but has each structure converged again in HSE06. At each charge DFT relaxed starting structures about the site. Where a first round of those gave a form of the wanted sort, with an even number of electrons, a learned potential proposed more. The lowest form of that sort was taken, which needn't be the lowest in the cell. Where hops were searched, it then settled, step by step, into any lower minimum that it reaches with its charge kept, either over less than 0.2 eV or, if that minimum is no hop away, by a way no higher than its lowest hop. The film wasn't annealed about it. At +1 it's the ion F⁻ at the chosen O's site, or within 2.5 Å of it. At −1, r²SCAN searched for a form that traps two further electrons on metals, of which one lies within 4.2 Å of that site or of the ion. Where there is none, or the level (+1/−1) lies over the conduction edge, it's a shallow donor as far as this search shows, and any such trap is at most metastable. Its starts had the ion at or beside its site, so that form and level are for an ion that has had no time to diffuse away. Parting into a neutral vacancy and a distant ion is often lower, and is estimated apart, where both were calculated. That adds the vacancy's formation energy to that of the added ion that is its cell's lowest in r²SCAN, with no interaction or barrier. Charge 0 wasn't searched, since all three traps of one electron that we tested gave it to the band in a larger cell. A hop moves the defect by over 1.5 Å, or changes which anions are bonded to each other. It keeps its charge all the way, and in r²SCAN has a barrier back of at least 0.15 eV. Ways on which the charge leaves for a band weren't aimed at, and don't count. A move of under 2.5 Å counts only if the ion both loses a metal and gains one. Changing places with an O was hardly searched. A hop may only cross the void that it's in, and leaving that can take several times as much, so the lowest doesn't show how mobile it is. Its hops were aimed at places between the film's atoms. Most leave its own site vacant, though an O may move in. Those by way of a second vacancy, which may be far lower, weren't searched. A hop's barrier is r²SCAN's highest saddle over the start, with no zero-point energy or correction for images. Where it has several, those within 0.1 eV of that one were tested too, and some lower ones, as where its prefactor is large. Its rate adds the waiting time over any of them that lengthens the wait by a quarter or more in some method. An untested one may still be the slowest. A rate is along that one way, and counts no time in any minimum but the start. A hop's end may fall further. A single hop may be undone, so these aren't the activation energies of diffusion. Climbing-image nudged elastic bands (NEBs) ran towards the likeliest neighbouring minima. A saddle was sought at each hump, and any that converged was relaxed down both sides, until saddles, or NEBs with no hump, joined the two ends, or a few rounds had run. The lowest hops found are given, with each sort of end in turn. Rates are from harmonic transition-state theory with quantum modes and no thermal expansion, times Skodje and Truhlar's tunnelling factor for a parabolic barrier. A prefactor is one saddle's rate divided by exp(−barrier/kT), so it includes the zero-point energy, which the barrier leaves out. Every method's rate has r²SCAN's prefactor, in which any other mode within 15 cm⁻¹ of zero counts as 15. The modes are the whole cell's, at the lower cutoff. Structures and charges are r²SCAN's. A way that was still unjoined after a few rounds of NEBs was dropped, unless those put it under every joined hop, in which case more were run. In, Ga and Zn count as bonded to O, F or N within 2.65, 2.35 and 2.5 Å, and to Cl within 0.35 more. Two anions are bonded within 2.1 Å, or 2.3 with Cl. A metal's count of O leaves out an added O₂. Its bond to O is broken or made if it passes that length by 0.15 Å on both sides.", "film's_making": "The film is modelled by 7 cubic, periodic and stoichiometric cells of 174 atoms, with no surface and no hydrogen of their own. A learned potential cooled each from a melt, at 10 K/ps from 1,900 to 700 K, at no pressure. 1 more of this film's cells was dropped for beginning to crystallise. r²SCAN relaxed the cells to zero pressure, though a cube keeps a shear stress of about 1 GPa, and aged them: it put a vacancy (neutral, and +2) or a proton at each O, or a hydride beside each metal atom, relaxed, undid that and relaxed again, and kept any form that was over 0.04 eV lower with no O–O or metal–metal bond. A wider search can still find lower ones. A sputtered or ALD film isn't made so, and its structure may differ.", "known_errors": "At 14 sites of seven such defects in two compositions, r²SCAN's search was repeated with about twice the starts and paths. Two, of F and Cl in an O's place, found lower starts and hadn't ended. Of the others' 14 lowest barriers, eight stayed within 0.05 eV, and six fell, by 3 to 23%, so a lower hop is often missed. Converged again in cells four times as large, in r²SCAN at the lower cutoff, 13 barriers moved by 0.06 eV (root mean square; 4% of their mean), and one of them by about 20%. Another, which moves 26 atoms, didn't converge there. At the same structures, 94 r²SCAN barriers, none of them O₂'s, differed in VASP by 0.05 eV (root mean square; 4% of their mean), and the oxide ion's by 9%. Against the RPA at the same structures, 131 barriers of F, Cl, N₂ and the oxide ion differed by 8% in r²SCAN, 4% in HSE06, 5% in DD-PBE0 and 14% in HISS (root mean squares, over their mean of 1.3 eV). These defects' prefactors weren't tested, and nor was the harmonic approximation.", "lab_check": "We know of no measured barrier or rate that is surely this defect's, so these values are unchecked.", "cell": {"atoms": "In48 Ga12 Zn12 O102", "side_Å": 13.17, "film's_density_g/cm³": 6.37}, "site": "cell 5, site 103 (In3), an O that was chosen at random, apart from its cell's others", "charges": [{"charge": "+1", "start": {"it_is": "a fluoride ion", "its_anions": [{"atom": "F", "its_metals_(and_how_many_O_each_has)": "In at 2.21 Å (5 O), In at 2.24 Å (4 O), In at 2.27 Å (4 O)", "Bader_charge_e": -0.81}]}, "search": "18 relaxations at neighbouring places, 5 NEBs and 4 saddles, some of which may be the same", "hops": [{"hop": "F moves to another place", "its_move_Å": 3.43, "its_metals": {"kept": "none", "lost": "In3", "gained": "InZn"}, "from_its_site_at_the_start_and_the_end_Å": [0.2, 3.4], "an_O_ends_within_1_Å_of_where_it_was": false, "saddles_on_the_way": 1, "film's_change": {"furthest_move": "F by 3.43 Å", "move_over_0.5_Å": "1 F, 3 O and 1 Zn", "bonds_broken": "2 In–O, 2 Ga–O and 2 Zn–O", "bonds_made": "4 In–O and 1 Zn–O"}, "saddle": {"its_unstable_mode_moves_most": "F", "its_anions": [{"atom": "F", "its_metals_(and_how_many_O_each_has)": "In at 2.30 Å (4 O), In at 2.34 Å (5 O), In at 2.60 Å (5 O)", "Bader_charge_e": -0.82}], "atoms_within_3.5_Å_of_the_moving_F_xyz": "F 0.00 0.00 0.00; In 0.31 -1.52 1.70; In -1.28 1.36 1.41; O -2.53 0.16 -0.08; In -1.81 -1.43 -1.20; Zn 1.45 2.19 -0.46; O -0.83 -2.55 0.38; O 1.44 1.09 -2.05; O 0.68 2.18 1.56; O 2.25 -0.86 1.37; O -1.06 -0.29 2.63; O 1.93 -2.38 -1.08; In 2.44 1.07 2.10; In 2.52 -0.74 -2.25", "imaginary_wavenumber_cm⁻¹": 65}, "end": {"it_is": "a fluoride ion", "its_anions": [{"atom": "F", "its_metals_(and_how_many_O_each_has)": "Zn at 2.03 Å (3 O), In at 2.15 Å (5 O)", "Bader_charge_e": -0.8}]}, "end_over_the_start_eV": {"r²SCAN": 1.93, "HSE06": 1.87, "DD-PBE0": 1.86, "HISS": 1.79, "HSE06, relaxed": 1.81}, "barrier_eV": {"r²SCAN": 2.21, "HSE06": 2.18, "DD-PBE0": 2.18, "HISS": 2.18, "HSE06, relaxed": 2.17}, "barrier's_range_across_methods": {"eV": 0.03, "percent_of_their_mean": 2}, "zero-point_change_eV": -0.01, "rates": {"100 °C": {"prefactor_THz": 340.0, "log10_of_the_rate_per_second": {"r²SCAN": -15.3, "HSE06": -14.9, "DD-PBE0": -14.9, "HISS": -14.9, "HSE06, relaxed": -14.8}, "range_in_decades": 0.4}, "250 °C": {"prefactor_THz": 380.0, "log10_of_the_rate_per_second": {"r²SCAN": -6.7, "HSE06": -6.4, "DD-PBE0": -6.4, "HISS": -6.4, "HSE06, relaxed": -6.3}, "range_in_decades": 0.3}, "400 °C": {"prefactor_THz": 410.0, "log10_of_the_rate_per_second": {"r²SCAN": -1.9, "HSE06": -1.7, "DD-PBE0": -1.7, "HISS": -1.7, "HSE06, relaxed": -1.7}, "range_in_decades": 0.2}}}], "barriers_of_the_other_hops_that_were_found,_in_r²SCAN_at_the_lower_cutoff_eV": [2.4, 2.57, 2.62]}], "note_on_the_runs": "A run of rough relaxations has up to four, with the time of all and the steps of the longest.", "run_times": ["rough r²SCAN relaxations of a search, in our DFT code, 5 runs (174 atoms): 723 to 1,782 s each on 4 vCPUs (AMD EPYC, Intel Xeon).", "rough r²SCAN bands, with their saddles and descents, in our DFT code, 5 runs (174 atoms): 1,675 to 6,009 s each on 4 vCPUs (AMD EPYC, Intel Xeon).", "r²SCAN saddle search and single point, in our DFT code (174 atoms): 730 s on 8 vCPUs (Intel Xeon).", "single points in HSE06, DD-PBE0, HISS, with the search for lower states, in our DFT code, 2 runs (174 atoms): 782 to 824 s each on 16 vCPUs (AMD EPYC).", "HSE06 saddle search and single point, in our DFT code (174 atoms): 829 s on 16 vCPUs (AMD EPYC).", "r²SCAN relaxation and single point, in our DFT code (174 atoms): 192 s on 8 vCPUs (AMD EPYC).", "HSE06 relaxation and single point, in our DFT code (174 atoms): 470 s on 16 vCPUs (AMD EPYC).", "the whole cell's rough r²SCAN force constants, by finite differences, in our DFT code, 2 runs (174 atoms): 240 to 264 s each on one H100."]}